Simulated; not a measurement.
{"formula": "La6CrGe2Se14", "space_group": "P1", "property": "Bader charges", "method": {"name": "r²SCAN+rVV10, with Bader's analysis of the density", "program": "our DFT code", "known_error": "In our tests on over 100 crystals, our DFT code's and VASP's mean charges of an element differed by 0.01 e in the median, and by about 0.3 e at most, in perchlorates, where our DFT code's match a calculation with all the electrons."}, "notes": ["Sites are numbered by element in the order of the structure's list, and are given only where an element's atoms differ by 0.05 e or more.", "A Bader charge is not an oxidation state: in a salt it's usually smaller, and in an alloy it also counts how the atoms share the space.", "Our own script averages the atoms' charges, and gives any maximum of the density on a bond between two like atoms of a non-metal or metalloid to those atoms.", "The remaining notes are on the crystal's structure and ground state.", "Without a U, the gap in r²SCAN+rVV10 of a compound with moments on an open d shell can be several times too narrow.", "r²SCAN+rVV10 can choose the wrong magnetic order, or give one to a crystal that really has none."], "caution": "The crystal's structure or ground state is in some doubt; see the notes after the results.", "structure": {"cell": {"a": 6.095, "b": 10.625, "c": 10.753, "alpha": 119.24, "beta": 90.44, "gamma": 90.03}, "sites": [["La", "1a", 0, 0, 0], ["La", "1a", 0.0016, 0.4183, 0.507], ["La", "1a", 0.0048, 0.9001, 0.4129], ["La", "1a", 0.4967, 0.1276, 0.7677], ["La", "1a", 0.4983, 0.6458, 0.8637], ["La", "1a", 0.5013, 0.5423, 0.2745], ["Cr", "1a", 0.7329, 0.7721, 0.636], ["Ge", "1a", 0.0817, 0.4421, 0.9703], ["Ge", "1a", 0.5885, 0.1033, 0.3047], ["Se", "1a", 0.2081, 0.1075, 0.3083], ["Se", "1a", 0.2303, 0.3564, 0.7391], ["Se", "1a", 0.2334, 0.6757, 0.1146], ["Se", "1a", 0.2346, 0.289, 0.0501], ["Se", "1a", 0.4844, 0.9394, 0.8988], ["Se", "1a", 0.5012, 0.8567, 0.4837], ["Se", "1a", 0.5027, 0.5334, 0.5502], ["Se", "1a", 0.7018, 0.4376, 0.9669], ["Se", "1a", 0.737, 0.87, 0.161], ["Se", "1a", 0.7391, 0.1896, 0.5359], ["Se", "1a", 0.7387, 0.2538, 0.2214], ["Se", "1a", 0.9658, 0.0102, 0.7275], ["Se", "1a", 0.9659, 0.6852, 0.7875], ["Se", "1a", 0.9828, 0.6067, 0.3754]], "relaxed_in": "r²SCAN+rVV10", "starting_structure": "a guess, made by putting other elements into another crystal's structure, and relaxing or resizing it with learned potentials"}, "values": {"mean_charges_e": {"La": 1.86, "Cr": 1.09, "Ge": 1.04, "Se": -1.02}, "charges_of_unlike_sites_e": {"Se1": -0.93, "Se2": -0.91, "Se3": -0.89, "Se4": -0.89, "Se5": -1.19, "Se6": -1.18, "Se7": -1.18, "Se8": -0.92, "Se9": -0.89, "Se10": -0.89, "Se11": -0.89, "Se12": -1.18, "Se13": -1.18, "Se14": -1.19}, "mean_basin_volumes_Å3": {"La": 21.6, "Cr": 12.8, "Ge": 14.6, "Se": 31.2}}, "ground_state": {"method": "r²SCAN+rVV10", "program": "our DFT code", "energy_above_hull_meV_per_atom": 6, "magnetic_order": "ferromagnetic", "kind_of_order_is_decided_in_this_method": false}, "notes_on_the_results": {"notes": ["The remaining notes are on the crystal's structure and ground state.", "The crystal's relaxation began in space group P3 with 23 atoms in the primitive cell, and didn't keep that symmetry.", "The magnetic order is undecided, since the lowest states are too close to rank with confidence."]}, "run_times": {"this_property": ["Our DFT code, r²SCAN+rVV10 single point with Bader charges (23 atoms, 72 k-points, spin-polarised): 3.4 min on 16 vCPUs (AMD EPYC)."]}}